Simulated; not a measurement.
{"series": "Adsorption of RuO4 on Si(111)", "what_changes": "how the surface is ended", "about": "These values are gathered from the members' own records, and the series may have further members that aren't given here. A pair of members is compared in the methods that have both. The methods disagree on it if two put it in opposite orders, each by more than any stated margin, and it's otherwise too close to tell if one is within that margin. Signs are counted likewise. A percentage is null where the mean size is within the margin. Agreement between methods doesn't show that they're right.", "quantities": [{"quantity": "adsorption energy, in eV", "methods_and_checks": ["Plane-wave PAW DFT, with one adsorbate in a periodic slab's cell. A learned potential proposed the poses, r²SCAN+rVV10 relaxed the best, and the other functionals took its lowest structure, which they relaxed again on metals and left as it was elsewhere, so another form may be lower in them. Each value is for the lowest structure found in which the adsorbate stays whole, counted from the clean slab and the free adsorbate, and is negative for binding. A member that reacted in every start, or in effect in its lowest structure, is missing. Reactions weren't searched for and no barrier was calculated, so a member with no remark on a lower product may be only metastable too. Members can also differ in their cell, as each one's coverage shows, and unlike surfaces in their slab's thickness and in how fully they're ended."], "members": [{"member": "Si(111), with one CH₃ on each top Si atom", "note": "0.9 per nm²; no bond to the surface; the search also met a lower product of a reaction, at -4.45 eV in r²SCAN+rVV10; its class is unchecked against measurements; its own record has a doubt", "r²SCAN+rVV10": -0.58, "rev-vdW-DF2": -0.52, "RPBE-D3": -0.58, "HSE06-D3": -0.46}, {"member": "Si(111), with one Cl on each top Si atom", "note": "0.9 per nm²; no bond to the surface; the search also met a lower product of a reaction, at -5.14 eV in r²SCAN+rVV10; its class is unchecked against measurements", "r²SCAN+rVV10": -0.27, "rev-vdW-DF2": -0.2, "RPBE-D3": -0.26, "HSE06-D3": -0.3, "ωB97M-V": -0.26}, {"member": "Si(111), with one H on each top Si atom", "note": "0.9 per nm²; O bonded to the surface's Si at 1.70 Å, with 1 Si–Si bond of the slab opened; the search also met a lower product of a reaction, at -5.27 eV in r²SCAN+rVV10; its class is unchecked against measurements", "r²SCAN+rVV10": -2.6, "rev-vdW-DF2": -2.25, "RPBE-D3": -1.94, "HSE06-D3": -3.33, "ωB97M-V": -3.9}], "agreement": {"margin": 0.05, "all methods": {"on_each_member's_sign": {"agree": 3, "disagree": 0}, "on_each_pair's_order": {"agree": 3, "disagree": 0}}, "rev-vdW-DF2 against r²SCAN+rVV10": {"on_each_member's_sign": {"agree": 3, "disagree": 0}, "on_each_pair's_order": {"agree": 3, "disagree": 0}, "mean_difference": 0.16, "mean_absolute_difference_as_percent_of_the_mean_size": 13.9, "mean_absolute_difference_in_changes_between_members_as_percent_of_their_mean_size": 12.4}, "RPBE-D3 against r²SCAN+rVV10": {"on_each_member's_sign": {"agree": 3, "disagree": 0}, "on_each_pair's_order": {"agree": 3, "disagree": 0}, "mean_difference": 0.223, "mean_absolute_difference_as_percent_of_the_mean_size": 19.4, "mean_absolute_difference_in_changes_between_members_as_percent_of_their_mean_size": 28.3}, "HSE06-D3 against r²SCAN+rVV10": {"on_each_member's_sign": {"agree": 3, "disagree": 0}, "on_each_pair's_order": {"agree": 3, "disagree": 0}, "mean_difference": -0.213, "mean_absolute_difference_as_percent_of_the_mean_size": 25.5, "mean_absolute_difference_in_changes_between_members_as_percent_of_their_mean_size": 36.5}, "ωB97M-V against r²SCAN+rVV10": {"on_each_member's_sign": {"agree": 2, "disagree": 0}, "on_each_pair's_order": {"agree": 1, "disagree": 0}, "mean_difference": -0.645, "mean_absolute_difference_as_percent_of_the_mean_size": 45.6, "mean_absolute_difference_in_changes_between_members_as_percent_of_their_mean_size": 56.2}}}]}